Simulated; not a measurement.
{"series": "Paramagnetic defects on a site of Al in θ-Al₂O₃, at the charge +1", "what_changes": "what is there (a small v is a vacancy)", "about": "These values are gathered from the members' own records, and the series may have further members that aren't given here. A pair of members is compared in the methods that have both. The methods disagree on it if two put it in opposite orders, each by more than any stated margin, and it's otherwise too close to tell if one is within that margin. Signs are counted likewise. A percentage is null where the mean size is within the margin. Agreement between methods doesn't show that they're right.", "quantities": [{"quantity": "the principal hyperfine coupling of ²⁷Al, for the shell and along the axis where it's largest in HSE06, in MHz", "methods_and_checks": ["These are calculated by DFT in VASP, in HSE06, a dielectric-dependent PBE0, r²SCAN and PBEsol, all at HSE06's static structure, with no spin–orbit coupling. Even in the hybrids, a small isotropic part can be off by tens of per cent or more for that reason, as each record's tests on radicals show. Each cell has one k-point. For the same spin density a coupling goes as 1/S. Against measured couplings, HSE06's median error in size was 7% for nuclei other than transition-metal guests' own, which passed our check, and 39% for those, which missed it: d³ and d⁵ ions were too small, and the d⁷ and d⁸ ions of Co, Ni and Cu too large."], "members": [{"member": "Mg_Al, S = 1", "note": "on site 2 of Al's 2 kinds (6 O at a mean 1.93 Å in the crystal)", "HSE06": -12.1, "DD-PBE0": -12.6, "r²SCAN": -10.6, "PBEsol": -8.05}, {"member": "v_Al, S = 1", "note": "on site 1 of Al's 2 kinds (4 O at a mean 1.77 Å in the crystal); perhaps not the lowest state", "HSE06": -12.7, "DD-PBE0": -12.9, "r²SCAN": -12.9, "PBEsol": -12.1}], "agreement": {"margin": 1.0, "all methods": {"on_each_member's_sign": {"agree": 2, "disagree": 0}, "on_each_pair's_order": {"agree": 0, "disagree": 0, "too_close_to_tell": 1}}, "DD-PBE0 against HSE06": {"on_each_member's_sign": {"agree": 2, "disagree": 0}, "on_each_pair's_order": {"agree": 0, "disagree": 0, "too_close_to_tell": 1}, "mean_difference": -0.35, "mean_absolute_difference_as_percent_of_the_mean_size": 2.8, "mean_absolute_difference_in_changes_between_members_as_percent_of_their_mean_size": null}, "r²SCAN against HSE06": {"on_each_member's_sign": {"agree": 2, "disagree": 0}, "on_each_pair's_order": {"agree": 0, "disagree": 0, "too_close_to_tell": 1}, "mean_difference": 0.65, "mean_absolute_difference_as_percent_of_the_mean_size": 6.9, "mean_absolute_difference_in_changes_between_members_as_percent_of_their_mean_size": null}, "PBEsol against HSE06": {"on_each_member's_sign": {"agree": 2, "disagree": 0}, "on_each_pair's_order": {"agree": 0, "disagree": 0, "too_close_to_tell": 1}, "mean_difference": 2.32, "mean_absolute_difference_as_percent_of_the_mean_size": 18.7, "mean_absolute_difference_in_changes_between_members_as_percent_of_their_mean_size": null}}}, {"quantity": "the principal hyperfine coupling of ¹⁷O, for the shell and along the axis where it's largest in HSE06, in MHz", "methods_and_checks": ["These are calculated by DFT in VASP, in HSE06, a dielectric-dependent PBE0, r²SCAN and PBEsol, all at HSE06's static structure, with no spin–orbit coupling. Even in the hybrids, a small isotropic part can be off by tens of per cent or more for that reason, as each record's tests on radicals show. Each cell has one k-point. For the same spin density a coupling goes as 1/S. Against measured couplings, HSE06's median error in size was 7% for nuclei other than transition-metal guests' own, which passed our check, and 39% for those, which missed it: d³ and d⁵ ions were too small, and the d⁷ and d⁸ ions of Co, Ni and Cu too large."], "members": [{"member": "Mg_Al, S = 1", "note": "on site 2 of Al's 2 kinds (6 O at a mean 1.93 Å in the crystal)", "HSE06": -147.0, "DD-PBE0": -159.0, "r²SCAN": -133.0, "PBEsol": -79.1}, {"member": "v_Al, S = 1", "note": "on site 1 of Al's 2 kinds (4 O at a mean 1.77 Å in the crystal); perhaps not the lowest state", "HSE06": -157.0, "DD-PBE0": -162.0, "r²SCAN": -180.0, "PBEsol": -126.0}], "agreement": {"margin": 1.0, "all methods": {"on_each_member's_sign": {"agree": 2, "disagree": 0}, "on_each_pair's_order": {"agree": 1, "disagree": 0}}, "DD-PBE0 against HSE06": {"on_each_member's_sign": {"agree": 2, "disagree": 0}, "on_each_pair's_order": {"agree": 1, "disagree": 0}, "mean_difference": -8.5, "mean_absolute_difference_as_percent_of_the_mean_size": 5.6, "mean_absolute_difference_in_changes_between_members_as_percent_of_their_mean_size": 70.0}, "r²SCAN against HSE06": {"on_each_member's_sign": {"agree": 2, "disagree": 0}, "on_each_pair's_order": {"agree": 1, "disagree": 0}, "mean_difference": -4.5, "mean_absolute_difference_as_percent_of_the_mean_size": 12.2, "mean_absolute_difference_in_changes_between_members_as_percent_of_their_mean_size": 370.0}, "PBEsol against HSE06": {"on_each_member's_sign": {"agree": 2, "disagree": 0}, "on_each_pair's_order": {"agree": 1, "disagree": 0}, "mean_difference": 49.5, "mean_absolute_difference_as_percent_of_the_mean_size": 32.5, "mean_absolute_difference_in_changes_between_members_as_percent_of_their_mean_size": 369.0}}}]}